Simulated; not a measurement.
{"capacitor": "A film of wurtzite Al₀.₆₇Sc₀.₃₃N (0001), 8 cation planes thick, at the polar bulk's lattice, between Ti-ended TiN(111) electrodes, polarised upwards, with one added H atom in the top electrode", "model": "It's a periodic stack at 0 K, which starts as one domain with abrupt, coherent interfaces, though the search may move their outermost anions. One slab of the electrode joins the film's top to the next image's bottom, which shorts the capacitor. The cell's area is 55.3 Å², each plane has 6 of the film's cations, and the electrodes are strained onto it. The alloy is one ordered arrangement, with the same composition in every layer, and its rarer cations in zigzag chains of neighbours across the film, so its gap can differ from a random alloy's. Unless a change is named, the film starts stoichiometric, in whole bilayers. Polarisation is counted from the flat, layered form's, so it points to the metal-polar face.", "method": "Plane-wave PAW DFT in VASP 6.6.1 at 520 eV, with 3 irreducible k-points, Gaussian smearing of 0.15 eV and no spin. For each face the learned potential PET-MAD proposed structures, from a basin-hopping search of the registry and the outermost atoms' places, at one orientation of the electrode. Where it found several low ones, they were ranked by three DFT steps each, in a film of 6 cation planes whose middle was held as in the bulk. The whole stack's atoms and its third cell vector were then relaxed in r²SCAN+rVV10, with PET-MAD proposing the steps. Every other method is a single point on that structure. In that relaxed stack PET-MAD tried 24 places for the atom. After three DFT steps its best starts had 0.02 eV and 0.00 eV over the one that was relaxed in r²SCAN+rVV10, as a neutral cell. The defect repeats every 55 Å² (1.8×10¹⁴ cm⁻²), with its nearest image 5.6 Å away. A defect can trade electrons with the electrodes, and a charged one is then a sheet of charge, which can cost more than a dilute one would. The H comes from H₂ at 0 K, with no zero-point energy or correction of the molecule's binding. Where atoms took each other's sites, the defect is given where it ended. The bands' shifts are those of the electrostatic potential at the cations. A barrier is the distance from the Fermi level to the film's band edge, extrapolated to its outermost cations along the straight line of the electrostatic potential at its middle's atoms, whose slope is the field. In a polar (001) fluorite that line is fitted with a tail from each face, which falls to 31% a plane, so its field is the one that the middle would have without the faces' distortions. r²SCAN+rVV10's edges are those of a crystal that repeats the film's middle, on a Γ-centred mesh and without spin–orbit coupling. A layer's offset is null where it lacks a fifth or more of the bulk's anions.", "known_errors": "These energies have no measured values to be checked against. Faces of nearly the same energy can have very different barriers, and the search can miss a lower one. Between HfO₂, Hf₀.₅Zr₀.₅O₂ and ZrO₂ on one electrode, beyond the usual shift between those films, 30% of the barriers differed by over 0.25 eV (14% of their mean), and the worst by 2.5 eV, which can reverse the change on switching. So such a difference may come from the face that was found, and not from the film or electrode.", "numerical_checks": "The relaxation took 3 DFT points, and left a largest force of 0.046 eV/Å. A single point with spin ended with no moment over 0.05 µB.", "doubts": ["The electrode is strained by up to 5.6%."], "the_film's_bulk": {"lattice": "stress-free", "atoms_in_its_cell": 12, "that_cell's_r²SCAN+rVV10_edges_A": [5.636, 5.657, 4.96], "angles_deg": [90.0, 90.0, 119.9], "gaps_eV": {"r²SCAN+rVV10": 3.28, "PBEsol": 2.8, "LDA": 2.75, "RPBE": 2.94, "TASK": 3.93, "HSE06": 4.2}, "the_polar_phase's_r²SCAN+rVV10_polarisation_across_the_film_uC_per_cm2": 106.3, "its_PBEsol_optical_permittivity": 5.7}, "the_electrodes": {"crystal": "rock-salt TiN", "face": "Ti-ended TiN(111)", "r²SCAN+rVV10_bulk_a_b_c_A": [4.222, 4.222, 4.222], "principal_strains_to_fit_the_film_percent": [-5.1, -5.6], "atomic_planes": 7, "atoms_in_its_first_plane": {"Ti": 8}}, "energy_to_make_it_eV": {"r²SCAN+rVV10": 2.8, "PBEsol": 2.54, "LDA": 2.36, "RPBE": 2.93, "the_methods_agree_in_sign": "yes", "PBEsol_on_a_finer_k-mesh": 2.53}, "without_the_defect": {"outcome": "It stays polar, with 106% of the bulk's polarisation across its middle.", "r²SCAN+rVV10_barriers_at_the_bottom_and_top_eV": {"for_electrons": [0.73, 1.78], "for_holes": [2.67, 1.62]}, "r²SCAN+rVV10_upward_field_MV_per_cm": 6.0}, "r²SCAN+rVV10_surroundings": {"the_moved_or_added_atom": {"height_above_the_bottom_cation_plane_A": 21.94, "its_nearest_atoms_A": "Ti 1.69; Ti 1.73; Ti 1.73; Ti 1.75; N 1.89; N 1.89; N 1.90; N 1.95", "Bader_charge_e": -0.35, "depth_past_the_electrode's_first_plane_of_metal_A": 1.88}, "electrons_that_the_electrode's_own_atoms_gain_at_the_bottom_and_top_by_Bader": [-0.04, -0.35], "cation_planes_from_the_bottom": {"height_A": [0.0, 2.47, 4.96, 7.46, 9.96, 12.45, 14.94, 17.46], "cations'_offset_above_their_layer's_anions_A": [0.63, 0.52, 0.53, 0.54, 0.54, 0.54, 0.53, 0.56], "that_offset_in_the_bulk_A": [0.5, 0.5, 0.5, 0.5, 0.5, 0.5, 0.5, 0.5], "states_at_the_Fermi_level_per_eV_and_cation": [0.059, 0.0069, 0.00075, 0.0001, 0.00017, 0.00081, 0.0062, 0.025], "cations'_mean_Bader_charge_e": [2.15, 2.23, 2.23, 2.23, 2.23, 2.23, 2.22, 1.74], "that_offset_without_the_defect_A": [0.63, 0.53, 0.53, 0.54, 0.54, 0.54, 0.53, 0.56], "the_defect's_shift_of_the_bands_against_the_Fermi_level_eV": [0.0, 0.0, 0.0, -0.01, -0.02, -0.02, -0.04, -0.03]}}, "r²SCAN+rVV10_structure": {"formula": "Sc16N72Al32Ti32H1", "cell_A": [[5.636, 0.0, 0.0], [0.0, 9.81, 0.0], [0.183, -4.889, 29.997]], "only_these_atoms_are_printed": "those within 4.5 Å of the defect", "atoms_x_y_z_A": "Sc 4.73 4.91 17.45; Ti 1.98 4.89 19.95; Ti 0.51 7.36 20.01; Ti 3.31 2.40 20.01; Ti 3.33 7.41 20.01; Ti 0.53 2.46 20.02; Ti 4.76 4.90 20.25; N 0.62 5.77 21.18; N 3.27 5.80 21.18; N 4.73 3.16 21.19; N 4.75 8.19 21.25; N 1.93 3.28 21.25; N 0.51 0.83 21.26; N 3.36 0.82 21.27; N 1.92 8.17 21.27; H 4.76 4.91 21.94; Ti 1.93 6.55 22.48; Ti 3.34 4.09 22.50; Ti 4.75 1.64 22.50; Ti 0.53 4.10 22.51; Ti 4.75 6.56 22.51; Ti 3.35 9.00 22.51; Ti 1.93 1.65 22.51; Ti 0.51 9.00 22.51; N 1.93 4.91 23.79; N 3.34 7.36 23.80; N 0.52 7.36 23.80; N 3.34 2.46 23.80; N 0.52 2.46 23.81; N 4.75 4.91 23.89; Ti 4.74 3.27 25.10; Ti 3.33 5.72 25.11; Ti 0.53 5.72 25.11"}, "run_times": ["r²SCAN+rVV10 relaxation of the film's bulk crystal in VASP (12 atoms): 1,844 s on 32 vCPUs (AMD EPYC).", "r²SCAN+rVV10, PBEsol, LDA, RPBE, TASK band edges of the film's bulk crystal in VASP (12 atoms): 82 s on 32 vCPUs (Intel Xeon).", "HSE06 band edges of the film's bulk crystal in VASP (12 atoms): 927 s on 32 vCPUs (AMD EPYC).", "r²SCAN+rVV10 Berry phases and PBEsol optical permittivity of the film's bulk crystal in VASP (12 atoms): 672 s on 32 vCPUs (AMD EPYC).", "r²SCAN+rVV10 relaxation of an electrode's bulk crystal in VASP (8 atoms): 752 s on 16 vCPUs (AMD EPYC).", "r²SCAN+rVV10 relaxation and single points of a molecule in VASP (2 atoms): 117 s on 16 vCPUs (AMD EPYC).", "search for an interface's structure with the learned potential PET-MAD, 2 runs (104 atoms): 495 to 572 s each on 32 vCPUs (AMD EPYC, Intel Xeon).", "first relaxation of a capacitor with the learned potential PET-MAD, 5 runs (128 to 152 atoms): 16 to 29 s each on 8 vCPUs (AMD EPYC).", "r²SCAN+rVV10 relaxation of a capacitor in VASP, with steps from PET-MAD, 7 runs (128 to 153 atoms): 1,398 to 3,572 s each on 32 vCPUs (AMD EPYC, Intel Xeon).", "search for a defect's site with the learned potential PET-MAD (152 atoms): 96 s on 32 vCPUs (AMD EPYC).", "r²SCAN+rVV10 single point of a capacitor in VASP, with Bader charges by critic2, 2 runs (152 to 153 atoms): 1,287 to 1,292 s each on 32 vCPUs (AMD EPYC, Intel Xeon).", "PBEsol, LDA, RPBE single points of a capacitor in VASP, 2 runs (152 to 153 atoms): 909 to 1,188 s each on 32 vCPUs (AMD EPYC, Intel Xeon).", "PBEsol single point of a capacitor in VASP, 2 runs (152 to 153 atoms): 941 to 1,282 s each on 32 vCPUs (AMD EPYC, Intel Xeon).", "r²SCAN+rVV10 single point of a capacitor with spin in VASP, 2 runs (152 to 153 atoms): 2,664 to 3,352 s each on 32 vCPUs (AMD EPYC).", "TASK single point of a capacitor in VASP (152 atoms): 976 s on 32 vCPUs (AMD EPYC).", "r²SCAN+rVV10 band edges and Berry phase of a crystal that repeats the film's middle in VASP (12 atoms): 92 s on 32 vCPUs (AMD EPYC)."]}